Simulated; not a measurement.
{"formula": "Cu10Al3", "space_group": "P6_3/m", "property": "Bader charges", "method": {"name": "r²SCAN, with Bader's analysis of the density", "program": "our DFT code", "known_error": "In our tests on over 100 crystals, our DFT code's and VASP's mean charges of an element differed by 0.01 e in the median, and by about 0.3 e at most, in perchlorates, where our DFT code's match a calculation with all the electrons."}, "notes": ["Sites are numbered by element in the order of the structure's list, and are given only where an element's atoms differ by 0.05 e or more.", "A Bader charge is not an oxidation state: in a salt it's usually smaller, and in an alloy it also counts how the atoms share the space.", "Our own script averages the atoms' charges, and gives any maximum of the density on a bond between two like atoms of a non-metal or metalloid to those atoms.", "Electrons between the atoms, as in an electride, count as an atom's unless the density has a maximum there."], "values": {"mean_charges_e": {"Cu": -0.49, "Al": 1.65}, "charges_of_unlike_sites_e": {"Cu1": -0.44, "Cu2": -0.57, "Cu3": -0.53, "Cu4": -0.4}, "mean_basin_volumes_Å3": {"Cu": 13.5, "Al": 7.1}}, "structure": {"cell": {"a": 9.273, "c": 4.187}, "sites": [["Cu", "2c", "1/3", "2/3", 0.25], ["Cu", "6h", 0.0242, 0.4355, 0.25], ["Cu", "6h", 0.1778, 0.0508, 0.25], ["Cu", "6h", 0.488, 0.2821, 0.25], ["Al", "6h", 0.104, 0.743, 0.25]], "relaxed_in": "r²SCAN", "starting_structure": "a guess, made by putting other elements into another crystal's structure, and relaxing or resizing it with learned potentials"}, "ground_state": {"method": "r²SCAN", "program": "our DFT code", "energy_above_hull_meV_per_atom": 0, "magnetic_order": "none"}, "run_times": {"this_property": ["Our DFT code, r²SCAN single point with Bader charges (26 atoms, 324 k-points): 41 s on 16 vCPUs (Intel Xeon)."]}}